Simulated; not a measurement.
{"material": "Fm-3m ErSb(100) on C2/c Y₂SiO₅(10-1)", "family": "metals on semiconductors and insulators", "design": {"substrate": "Y2SiO5", "film": "ErSb", "fit": 1}, "method": "One abrupt interface between two stoichiometric slabs in vacuum, at 0 K, with the film strained to the substrate. Indices are on the axes of each space group's standard setting. Each crystal was relaxed beforehand in r²SCAN+rVV10 in VASP. The learned potential PET-MAD ranked its faces and endings, and with D3 chose the arrangement, and but for magnetic metals and some other magnets set the film's thinning and inner displacements and each slab's far face, which DFT holds as they are. r²SCAN+rVV10 in our DFT code (PAW, 480 eV, dipole correction) relaxed up to 6 Å on each side of the interface, and the same atoms of each slab alone, for up to three pairs of endings. The values are those of the pair with the highest work of separation less the cost of its two cuts, which is the potential's less what the bare slabs gain in DFT. Band edges are those of the unstrained bulk crystals in HSE06, plus any spin–orbit shift from r²SCAN in VASP, lined up by the atoms' potentials in each slab's middle, and followed to the interface along any field there.", "check_against_measurements": {"summary": "The barriers were compared with published measurements on 249 pairs, whatever face was measured and with a pair's two barriers related by its measured gap, and were 0.45 eV off for electrons and 0.53 for holes (root mean square), with the largest misses on wide gaps. Their differences between two substrates under one metal beat predicting none, though for electrons only narrowly without the gaps of over 5 eV, but those between two metals on one substrate didn't: they were 0.44 eV off against 0.38, though 70% of those measured at 0.2 eV or more had the right sign. The works were compared with those of 62 pairs, mostly from liquid drops on ceramics or glass and then raised by 28% (the median by which the solid metals' calculated surface energies exceed their liquids' measured surface tensions), and were 0.76 J/m² too high on average, most of all on nitrides, SiC and diamond, and their differences were worse than predicting none (1.04 against 0.54 J/m²). The dipole is unchecked. Where two metals' barriers were calculated to differ by 0.65 eV or more, the measured difference was typically a third of that, so a ranking of metals is the calculation's, and may not hold in real contacts. The 25 electron barriers that were calculated at 0.6 eV or less, with 1.5 eV or more for holes, were 0.5 eV too low on average. About a fifth of the library was added after this comparison: most of its magnets, ordered alloys and semimetals, every crystal of over 24 atoms, and those with Pr, Nd or a noble gas. Eleven electron barriers with those metals, seven of them Cr's, were then 0.77 eV off, or 0.43 without Cr on BN, which was 2.2 eV too low. Three more were stopped unfinished.", "properties": {"electron barrier": {"bar": "missed, with an error in a change of substrate of 0.63 eV, against a bar of 0.40 and 1.31 for predicting no change", "least_change_taken_as_resolved": "0.65 eV"}, "hole barrier": {"bar": "missed, with an error in a change of substrate of 0.80 eV, against a bar of 0.40 and 1.71 for predicting no change", "least_change_taken_as_resolved": "0.8 eV"}}, "failed": {"a barrier's change between two metals on one substrate": "an error of 0.44 eV, against a bar of 0.40 and 0.38 for predicting no change", "work of separation": "an error in a change of 1.04 J/m², against a bar of 0.45 and 0.54 for predicting no change"}}, "known_limit": "Against measurements of liquid metals on crystals with a gap, this method's works of separation did worse than predicting no change. They are those of ideal, clean faces, and can be many times the measured ones, above all on diamond, SiC and nitrides. Where our DFT code holds a lanthanide's 4f shell in the core, it uses pslibrary's PAW files with an added f projector. That projector was set by agreement with VASP, so a repeat in VASP isn't wholly independent. Our DFT code often warns that a k-mesh, which is shifted off Γ, lacks the crystal's symmetry. For 107 bulk crystals with that warning, the HSE06 gaps were within 0.1 eV of VASP's. Its effect on the slabs is untested.", "warnings": ["The 4f electrons of Er are held in the core, as for a trivalent atom, by pslibrary's PAW files with an added f projector that was set by agreement with VASP.", "Only those faces of Y₂SiO₅ that have small cells were tried, so it may have one of lower energy.", "Nothing tests how far the two crystals would react in time, or whether this interface could be grown. Other faces, endings or oxygen contents can give very different values."], "caution": "Some of these results are doubtful; see the notes after them.", "substrate": {"formula": "Y2SiO5", "space_group": "C2/c", "lattice_lengths_A": [14.412, 6.704, 10.377], "face": "(10-1)", "cells_in_the_ending": 1, "outer_planes_before_relaxing": "O₄, Y₂ at 0.4 Å, Si₂O₂ at 1.0 Å, Y₂O₂ at 1.7 Å", "on_the_relaxed_bare_face": "each element's outermost atom lies at a depth of 0.0 Å for O, 0.7 Å for Y and 0.8 Å for Si", "hse06_gap_eV": 6.56, "r2scan_rvv10_gap_without_spin_orbit_coupling_eV": 5.42, "spin_orbit_coupling_included": true, "bare_ionisation_energy_eV": 8.19, "bare_electron_affinity_eV": 1.63}, "film": {"formula": "ErSb", "space_group": "Fm-3m", "lattice_lengths_A": [6.12, 6.12, 6.12], "face": "(100)", "cells_in_the_ending": 1, "outer_planes_before_relaxing": "ErSb, ErSb at 3.1 Å", "on_the_relaxed_bare_face": "each element's outermost atom lies at a depth of 0.0 Å for Sb and 0.3 Å for Er", "note": "The lattice lengths are the unstrained crystal's, and the bare levels the strained film's.", "bare_work_function_eV": 4.06}, "fit": "9 cells of ErSb(100) on 2 of Y₂SiO₅(10-1), with [01-1] along [101], in 167.4 Å² and 328 atoms; the film is strained by +3.3% and −3.8% in the plane and +0.3% along its normal", "values": {"electron_barrier_eV": 1.87, "hole_barrier_eV": 4.69, "work_of_separation_J_per_m2": 0.74, "shortest_distance_across_A": 2.23, "interface_dipole_eV": 0.57}, "standard_errors": {}, "definitions": {"electron_barrier_eV": "The substrate's conduction edge less the Fermi level.", "hole_barrier_eV": "The Fermi level less the substrate's valence edge.", "work_of_separation_J_per_m2": "The energy to part the interface into two relaxed slabs, with the film still strained.", "shortest_distance_across_A": "The shortest distance between an atom of the substrate and one of the film.", "interface_dipole_eV": "How far joining raises the film's levels against the substrate's, from where a common vacuum level puts them."}, "search": ["the learned potential PET-MAD, with D3's dispersion, relaxed 32 placings of 2 pairs of endings, and has a work of separation of 0.75 J/m² for this one", "Y₂SiO₅ ends, before relaxing and in one cell of its face, in O₄, Y₂ at 0.4 Å, Si₂O₂ at 1.0 Å, Y₂O₂ at 1.7 Å", "ErSb ends, before relaxing and in one cell of its face, in ErSb, ErSb at 3.1 Å", "the potential has no spin, and was given Y in place of Er"], "other_endings": ["in the same DFT with Y₂SiO₅ ending in O₂, Y₂O₂ at 0.4 Å, Si₂O₂ at 1.2 Å, Y₂O₂ at 1.8 Å, which ranks 0.07 J/m² behind: electron barrier 2.02 eV, hole barrier 4.54 eV, dipole +1.43 eV and work of separation 0.79 J/m², with a bare ionisation energy of 7.17 eV for Y₂SiO₅ and Er–O nearest across (its joined cell's furthest atom, of O, moved 1.47 Å; less sure, for a rearranged joined cell)"], "bonding": "shortest distance across 2.23 Å (Er–O, the film's atom first); contacts within 1.17 times their covalent radii and 0.7 Å of both atoms' shortest: Er–O 4.2 per nm² at 2.23–2.47 Å, Sb–Y 4.2 per nm² at 3.06–3.76 Å, Er–Y 1.2 per nm² at 3.80–4.21 Å", "structure": {"cell_A": [[0.0, 12.488, 0.0], [-13.408, 0.0, 0.0], [0.0, 0.0, 44.8]], "symbols": "O O O O Y Y O O Si Si Y Y O O O O O O O O Y Y Si Si O O Y Y O O O O O O O O Y Y O O Si Si Y Y O O O O O O O O Y Y Si Si O O Y Y O O O O O O O O Y Y O O Si Si Y Y O O O O O O O O Y Y Si Si O O Y Y O O O O O O O O Y Y O O Si Si Y Y O O O O O O O O Y Y Si Si O O Y Y O O O O O O O O Y Y O O Si Si Y Y O O O O O O O O Y Y Si Si O O Y Y O O O O O O O O Y Y O O Si Si Y Y O O O O O O O O Y Y Si Si O O Y Y O O O O O O O O Y Y O O Si Si Y Y O O O O O O O O Y Y Si Si O O Y Y O O O O O O O O Y Y O O Si Si Y Y O O O O O O O O Y Y Si Si O O Y Y O O O O Er Sb Er Sb Er Sb Er Sb Er Sb Er Sb Er Sb Er Sb Er Sb Er Sb Er Sb Er Sb Er Sb Er Sb Er Sb Er Sb Er Sb Er Sb Er Sb Er Sb Er Sb Er Sb Er Sb Er Sb Er Sb Er Sb Er Sb Er Sb Er Sb Er Sb Er Sb Er Sb Er Sb Er Sb Er Sb Er Sb", "substrate_atoms": 256, "positions_from_the_learned_potential_A": [[-5.12, 6.9, 6.85], [-4.92, 0.65, 6.85], [-13.01, 9.42, 6.69], [-3.72, 3.18, 6.71], [-4.99, 4.81, 7.41], [-5.05, 11.05, 7.41], [-2.97, 10.59, 7.64], [-0.38, 4.35, 7.64], [-5.94, 8.1, 7.55], [-4.11, 1.86, 7.56], [-0.74, 2.32, 8.36], [-2.62, 8.55, 8.36], [-4.88, 8.75, 8.68], [-5.18, 2.51, 8.68], [-2.79, 1.32, 8.4], [-0.56, 7.56, 8.38], [-0.38, 0.09, 9.04], [-2.97, 6.33, 9.04], [-5.32, 5.3, 9.62], [-4.73, 11.54, 9.62], [-2.47, 11.78, 9.45], [-0.87, 5.54, 9.45], [-3.95, 5.92, 10.28], [-6.1, 12.17, 10.28], [-0.74, 3.35, 10.24], [-2.62, 9.59, 10.24], [-5.0, 9.34, 10.81], [-5.06, 3.1, 10.81], [-3.33, 4.61, 11.02], [-0.02, 10.86, 11.01], [-4.26, 7.16, 11.25], [-5.79, 0.92, 11.25], [-2.39, 12.09, 11.77], [-0.96, 5.85, 11.77], [-3.36, 2.12, 12.05], [-6.7, 8.36, 12.05], [-1.71, 9.9, 12.25], [-1.64, 3.65, 12.25], [-6.06, 3.32, 12.73], [-4.0, 9.57, 12.73], [-2.74, 0.81, 12.8], [-0.61, 7.05, 12.8], [-4.2, 7.41, 13.47], [-5.86, 1.17, 13.47], [-1.41, 1.43, 13.54], [-1.94, 7.67, 13.54], [-6.27, 6.56, 13.94], [-3.79, 0.32, 13.94], [-3.79, 5.28, 14.14], [-6.27, 11.52, 14.14], [-1.94, 10.41, 14.55], [-1.41, 4.16, 14.55], [-5.86, 4.43, 14.62], [-4.2, 10.67, 14.62], [-0.61, 11.03, 15.29], [-2.74, 4.79, 15.29], [-4.0, 8.52, 15.36], [-6.06, 2.27, 15.36], [-1.64, 1.94, 15.84], [-1.71, 8.19, 15.84], [-6.7, 9.72, 16.03], [-3.36, 3.47, 16.03], [-0.98, 12.25, 16.28], [-2.37, 6.0, 16.28], [-5.72, 4.72, 16.87], [-4.33, 10.96, 16.87], [-0.01, 7.25, 17.12], [-3.34, 1.0, 17.12], [-5.06, 2.53, 17.31], [-4.99, 8.78, 17.31], [-2.7, 8.45, 17.79], [-0.65, 2.2, 17.79], [-6.09, 5.93, 17.86], [-3.96, 12.18, 17.86], [-0.85, 0.05, 18.54], [-2.5, 6.29, 18.54], [-4.77, 6.56, 18.61], [-5.29, 0.31, 18.61], [-2.91, 11.69, 19.01], [-0.44, 5.44, 19.01], [-0.44, 10.4, 19.21], [-2.91, 4.16, 19.21], [-5.29, 3.05, 19.61], [-4.77, 9.29, 19.61], [-2.5, 9.55, 19.68], [-0.85, 3.31, 19.68], [-3.96, 3.67, 20.36], [-6.09, 9.91, 20.36], [-0.65, 1.16, 20.43], [-2.7, 7.4, 20.43], [-4.99, 7.07, 20.91], [-5.06, 0.82, 20.91], [-3.32, 2.34, 21.09], [-0.03, 8.58, 21.04], [-4.3, 4.86, 21.4], [-5.71, 11.13, 21.35], [-2.37, 9.84, 21.98], [-0.88, 3.54, 21.96], [-3.44, 12.33, 22.38], [-6.62, 6.09, 22.17], [-1.68, 7.63, 22.31], [-1.63, 1.41, 22.38], [-6.01, 1.17, 22.89], [-4.03, 7.35, 22.9], [-2.66, 11.03, 23.01], [-0.58, 4.79, 22.91], [-4.22, 5.13, 23.66], [-5.62, 11.55, 23.59], [-1.3, 11.73, 23.61], [-1.97, 5.39, 23.55], [-6.31, 4.4, 24.18], [-3.57, 10.54, 24.28], [-3.94, 2.93, 24.36], [-6.2, 9.58, 24.33], [-1.73, 8.09, 24.62], [-1.51, 2.0, 24.74], [-5.98, 2.13, 24.89], [-4.27, 8.31, 24.75], [-0.4, 8.89, 25.13], [-2.84, 2.59, 25.51], [-3.7, 6.34, 25.49], [-6.29, 0.05, 25.43], [-1.54, 12.2, 25.86], [-1.66, 5.99, 25.72], [-6.38, 7.37, 25.47], [-3.34, 1.26, 26.35], [-0.72, 10.1, 26.13], [-2.63, 4.0, 26.3], [-11.82, 6.9, 6.85], [-11.62, 0.65, 6.85], [-6.31, 9.42, 6.69], [-10.42, 3.18, 6.71], [-11.7, 4.81, 7.41], [-11.75, 11.05, 7.41], [-9.67, 10.59, 7.64], [-7.08, 4.35, 7.64], [-12.64, 8.1, 7.55], [-10.82, 1.86, 7.56], [-7.44, 2.32, 8.36], [-9.32, 8.55, 8.36], [-11.58, 8.75, 8.68], [-11.89, 2.51, 8.68], [-9.5, 1.32, 8.4], [-7.26, 7.56, 8.38], [-7.08, 0.09, 9.04], [-9.68, 6.33, 9.04], [-12.02, 5.3, 9.62], [-11.44, 11.54, 9.62], [-9.17, 11.78, 9.45], [-7.58, 5.54, 9.45], [-10.66, 5.92, 10.28], [-12.8, 12.17, 10.28], [-7.44, 3.35, 10.24], [-9.32, 9.59, 10.24], [-11.7, 9.34, 10.81], [-11.76, 3.1, 10.81], [-10.04, 4.61, 11.02], [-6.73, 10.86, 11.01], [-10.97, 7.16, 11.25], [-12.49, 0.92, 11.25], [-9.09, 12.09, 11.77], [-7.66, 5.85, 11.77], [-10.06, 2.12, 12.05], [-13.4, 8.36, 12.05], [-8.41, 9.9, 12.25], [-8.35, 3.65, 12.25], [-12.76, 3.32, 12.73], [-10.7, 9.57, 12.73], [-9.44, 0.81, 12.8], [-7.32, 7.05, 12.8], [-10.9, 7.41, 13.47], [-12.56, 1.17, 13.47], [-8.12, 1.43, 13.54], [-8.64, 7.67, 13.54], [-12.97, 6.56, 13.94], [-10.49, 0.32, 13.94], [-10.49, 5.28, 14.14], [-12.97, 11.52, 14.14], [-8.64, 10.41, 14.55], [-8.12, 4.16, 14.55], [-12.56, 4.43, 14.62], [-10.9, 10.67, 14.62], [-7.32, 11.03, 15.29], [-9.44, 4.79, 15.29], [-10.7, 8.52, 15.36], [-12.76, 2.27, 15.36], [-8.35, 1.94, 15.84], [-8.41, 8.19, 15.84], [-13.4, 9.72, 16.03], [-10.06, 3.47, 16.03], [-7.69, 12.25, 16.28], [-9.07, 6.0, 16.28], [-12.43, 4.72, 16.87], [-11.04, 10.96, 16.87], [-6.71, 7.25, 17.12], [-10.05, 1.0, 17.12], [-11.77, 2.53, 17.31], [-11.7, 8.78, 17.31], [-9.41, 8.45, 17.79], [-7.35, 2.2, 17.79], [-12.8, 5.93, 17.86], [-10.67, 12.18, 17.86], [-7.55, 0.05, 18.54], [-9.21, 6.29, 18.54], [-11.47, 6.56, 18.61], [-11.99, 0.31, 18.61], [-9.62, 11.69, 19.01], [-7.14, 5.44, 19.01], [-7.14, 10.4, 19.21], [-9.62, 4.16, 19.21], [-11.99, 3.05, 19.61], [-11.47, 9.29, 19.61], [-9.21, 9.55, 19.68], [-7.55, 3.31, 19.68], [-10.67, 3.67, 20.36], [-12.8, 9.91, 20.36], [-7.35, 1.16, 20.43], [-9.41, 7.4, 20.43], [-11.7, 7.07, 20.91], [-11.77, 0.82, 20.91], [-10.05, 2.36, 21.13], [-6.72, 8.6, 21.11], [-11.03, 4.86, 21.38], [-12.45, 11.13, 21.38], [-9.17, 9.81, 21.96], [-7.53, 3.54, 21.89], [-10.19, 12.33, 22.35], [-13.38, 6.1, 22.18], [-8.4, 7.57, 22.28], [-8.31, 1.39, 22.37], [-12.7, 1.19, 22.98], [-10.74, 7.26, 22.88], [-9.42, 11.03, 22.97], [-7.24, 4.76, 22.88], [-10.86, 5.08, 23.66], [-12.36, 11.52, 23.66], [-8.03, 11.7, 23.52], [-8.64, 5.36, 23.48], [-13.03, 4.4, 24.18], [-10.28, 10.61, 24.31], [-10.57, 3.01, 25.01], [-12.83, 9.33, 23.92], [-8.56, 8.15, 24.44], [-8.16, 2.28, 24.43], [-12.64, 2.21, 24.92], [-10.84, 8.28, 24.76], [-7.24, 8.72, 25.2], [-9.12, 2.64, 25.7], [-10.34, 6.25, 25.36], [-12.88, 0.21, 25.68], [-8.22, 11.76, 25.81], [-8.22, 5.97, 25.62], [-12.88, 7.88, 26.02], [-8.97, 1.25, 26.58], [-7.88, 9.58, 26.42], [-8.54, 3.97, 26.49], [-6.09, 2.79, 37.84], [-8.32, 0.71, 38.11], [-8.32, 0.7, 34.92], [-6.09, 2.79, 34.85], [-6.04, 2.79, 31.67], [-8.35, 0.73, 31.87], [-8.5, 0.85, 28.81], [-6.06, 2.78, 28.5], [-6.09, 6.95, 37.84], [-8.32, 4.87, 38.11], [-8.32, 4.87, 34.92], [-6.09, 6.95, 34.85], [-6.11, 6.9, 31.73], [-8.33, 4.84, 31.86], [-8.43, 4.72, 28.79], [-6.09, 6.82, 28.59], [-6.09, 11.11, 37.84], [-8.32, 9.03, 38.11], [-8.32, 9.03, 34.92], [-6.09, 11.11, 34.85], [-6.12, 11.16, 31.76], [-8.29, 9.04, 31.81], [-8.19, 9.06, 28.62], [-6.1, 11.28, 28.67], [-1.62, 2.79, 37.84], [-3.86, 0.71, 38.11], [-3.85, 0.7, 34.92], [-1.62, 2.79, 34.85], [-1.61, 2.77, 31.77], [-3.84, 0.72, 31.81], [-3.79, 0.82, 28.58], [-1.35, 2.76, 28.74], [-1.62, 6.95, 37.84], [-3.86, 4.87, 38.11], [-3.85, 4.87, 34.92], [-1.62, 6.95, 34.85], [-1.63, 6.96, 31.78], [-3.83, 4.86, 31.7], [-3.74, 4.74, 28.36], [-1.71, 6.99, 28.66], [-1.62, 11.11, 37.84], [-3.86, 9.03, 38.11], [-3.85, 9.03, 34.92], [-1.62, 11.11, 34.85], [-1.61, 11.11, 31.82], [-3.89, 9.03, 31.89], [-4.04, 9.07, 28.97], [-1.74, 11.13, 28.8], [-10.56, 2.79, 37.84], [-12.79, 0.71, 38.11], [-12.79, 0.7, 34.92], [-10.56, 2.79, 34.85], [-10.58, 2.78, 31.81], [-12.78, 0.66, 31.88], [-12.75, 0.6, 28.84], [-10.78, 2.81, 28.79], [-10.56, 6.95, 37.84], [-12.79, 4.87, 38.11], [-12.79, 4.87, 34.92], [-10.56, 6.95, 34.85], [-10.53, 7.01, 31.72], [-12.79, 4.91, 31.94], [-12.73, 4.99, 29.02], [-10.48, 7.0, 28.55], [-10.56, 11.11, 37.84], [-12.79, 9.03, 38.11], [-12.79, 9.03, 34.92], [-10.56, 11.11, 34.85], [-10.56, 11.06, 31.69], [-12.81, 9.02, 31.7], [-12.96, 9.04, 28.05], [-10.55, 11.03, 28.44]], "relaxed_positions_A": [[-5.12, 6.9, 6.85], [-4.92, 0.65, 6.85], [-13.01, 9.42, 6.69], [-3.72, 3.18, 6.71], [-4.99, 4.81, 7.41], [-5.05, 11.05, 7.41], [-2.97, 10.59, 7.64], [-0.38, 4.35, 7.64], [-5.94, 8.1, 7.55], [-4.11, 1.86, 7.56], [-0.74, 2.32, 8.36], [-2.62, 8.55, 8.36], [-4.88, 8.75, 8.68], [-5.18, 2.51, 8.68], [-2.79, 1.32, 8.4], [-0.56, 7.56, 8.38], [-0.38, 0.09, 9.04], [-2.97, 6.33, 9.04], [-5.32, 5.3, 9.62], [-4.73, 11.54, 9.62], [-2.47, 11.78, 9.45], [-0.87, 5.54, 9.45], [-3.95, 5.92, 10.28], [-6.1, 12.17, 10.28], [-0.74, 3.35, 10.24], [-2.62, 9.59, 10.24], [-5.0, 9.34, 10.81], [-5.06, 3.1, 10.81], [-3.33, 4.61, 11.02], [-0.02, 10.86, 11.01], [-4.26, 7.16, 11.25], [-5.79, 0.92, 11.25], [-2.39, 12.09, 11.77], [-0.96, 5.85, 11.77], [-3.36, 2.12, 12.05], [-6.7, 8.36, 12.05], [-1.71, 9.9, 12.25], [-1.64, 3.65, 12.25], [-6.06, 3.32, 12.73], [-4.0, 9.57, 12.73], [-2.74, 0.81, 12.8], [-0.61, 7.05, 12.8], [-4.2, 7.41, 13.47], [-5.86, 1.17, 13.47], [-1.41, 1.43, 13.54], [-1.94, 7.67, 13.54], [-6.27, 6.56, 13.94], [-3.79, 0.32, 13.94], [-3.79, 5.28, 14.14], [-6.27, 11.52, 14.14], [-1.94, 10.41, 14.55], [-1.41, 4.16, 14.55], [-5.86, 4.43, 14.62], [-4.2, 10.67, 14.62], [-0.61, 11.03, 15.29], [-2.74, 4.79, 15.29], [-4.0, 8.52, 15.36], [-6.06, 2.27, 15.36], [-1.64, 1.94, 15.84], [-1.71, 8.19, 15.84], [-6.7, 9.72, 16.03], [-3.36, 3.47, 16.03], [-0.98, 12.25, 16.28], [-2.37, 6.0, 16.28], [-5.72, 4.72, 16.87], [-4.33, 10.96, 16.87], [-0.01, 7.25, 17.12], [-3.34, 1.0, 17.12], [-5.06, 2.53, 17.31], [-4.99, 8.78, 17.31], [-2.7, 8.45, 17.79], [-0.65, 2.2, 17.79], [-6.09, 5.93, 17.86], [-3.96, 12.18, 17.86], [-0.85, 0.05, 18.54], [-2.5, 6.29, 18.54], [-4.77, 6.56, 18.61], [-5.29, 0.31, 18.61], [-2.91, 11.69, 19.01], [-0.44, 5.44, 19.01], [-0.44, 10.4, 19.21], [-2.91, 4.16, 19.21], [-5.29, 3.05, 19.61], [-4.77, 9.29, 19.61], [-2.5, 9.55, 19.68], [-0.85, 3.31, 19.68], [-3.96, 3.67, 20.36], [-6.09, 9.91, 20.36], [-0.65, 1.16, 20.43], [-2.7, 7.4, 20.43], [-4.99, 7.07, 20.91], [-5.06, 0.82, 20.91], [-3.31, 2.34, 21.07], [-0.04, 8.57, 21.02], [-4.29, 4.87, 21.39], [-5.71, 11.14, 21.33], [-2.38, 9.85, 21.95], [-0.88, 3.55, 21.94], [-3.43, 12.34, 22.35], [-6.65, 6.09, 22.12], [-1.68, 7.65, 22.33], [-1.62, 1.42, 22.4], [-6.01, 1.18, 22.87], [-4.03, 7.35, 22.9], [-2.66, 11.04, 22.99], [-0.58, 4.8, 22.9], [-4.2, 5.14, 23.68], [-5.62, 11.57, 23.6], [-1.3, 11.75, 23.59], [-1.95, 5.41, 23.54], [-6.28, 4.41, 24.13], [-3.58, 10.55, 24.26], [-3.92, 2.91, 24.3], [-6.21, 9.6, 24.32], [-1.74, 8.1, 24.62], [-1.49, 2.01, 24.73], [-5.97, 2.15, 24.9], [-4.27, 8.32, 24.77], [-0.4, 8.9, 25.11], [-2.84, 2.6, 25.48], [-3.7, 6.35, 25.49], [-6.28, 0.06, 25.4], [-1.54, 12.21, 25.84], [-1.65, 6.01, 25.72], [-6.39, 7.36, 25.41], [-3.34, 1.27, 26.34], [-0.66, 10.14, 26.09], [-2.69, 4.02, 26.27], [-11.82, 6.9, 6.85], [-11.62, 0.65, 6.85], [-6.31, 9.42, 6.69], [-10.42, 3.18, 6.71], [-11.7, 4.81, 7.41], [-11.75, 11.05, 7.41], [-9.67, 10.59, 7.64], [-7.08, 4.35, 7.64], [-12.64, 8.1, 7.55], [-10.82, 1.86, 7.56], [-7.44, 2.32, 8.36], [-9.32, 8.55, 8.36], [-11.58, 8.75, 8.68], [-11.89, 2.51, 8.68], [-9.5, 1.32, 8.4], [-7.26, 7.56, 8.38], [-7.08, 0.09, 9.04], [-9.68, 6.33, 9.04], [-12.02, 5.3, 9.62], [-11.44, 11.54, 9.62], [-9.17, 11.78, 9.45], [-7.58, 5.54, 9.45], [-10.66, 5.92, 10.28], [-12.8, 12.17, 10.28], [-7.44, 3.35, 10.24], [-9.32, 9.59, 10.24], [-11.7, 9.34, 10.81], [-11.76, 3.1, 10.81], [-10.04, 4.61, 11.02], [-6.73, 10.86, 11.01], [-10.97, 7.16, 11.25], [-12.49, 0.92, 11.25], [-9.09, 12.09, 11.77], [-7.66, 5.85, 11.77], [-10.06, 2.12, 12.05], [-13.4, 8.36, 12.05], [-8.41, 9.9, 12.25], [-8.35, 3.65, 12.25], [-12.76, 3.32, 12.73], [-10.7, 9.57, 12.73], [-9.44, 0.81, 12.8], [-7.32, 7.05, 12.8], [-10.9, 7.41, 13.47], [-12.56, 1.17, 13.47], [-8.12, 1.43, 13.54], [-8.64, 7.67, 13.54], [-12.97, 6.56, 13.94], [-10.49, 0.32, 13.94], [-10.49, 5.28, 14.14], [-12.97, 11.52, 14.14], [-8.64, 10.41, 14.55], [-8.12, 4.16, 14.55], [-12.56, 4.43, 14.62], [-10.9, 10.67, 14.62], [-7.32, 11.03, 15.29], [-9.44, 4.79, 15.29], [-10.7, 8.52, 15.36], [-12.76, 2.27, 15.36], [-8.35, 1.94, 15.84], [-8.41, 8.19, 15.84], [-13.4, 9.72, 16.03], [-10.06, 3.47, 16.03], [-7.69, 12.25, 16.28], [-9.07, 6.0, 16.28], [-12.43, 4.72, 16.87], [-11.04, 10.96, 16.87], [-6.71, 7.25, 17.12], [-10.05, 1.0, 17.12], [-11.77, 2.53, 17.31], [-11.7, 8.78, 17.31], [-9.41, 8.45, 17.79], [-7.35, 2.2, 17.79], [-12.8, 5.93, 17.86], [-10.67, 12.18, 17.86], [-7.55, 0.05, 18.54], [-9.21, 6.29, 18.54], [-11.47, 6.56, 18.61], [-11.99, 0.31, 18.61], [-9.62, 11.69, 19.01], [-7.14, 5.44, 19.01], [-7.14, 10.4, 19.21], [-9.62, 4.16, 19.21], [-11.99, 3.05, 19.61], [-11.47, 9.29, 19.61], [-9.21, 9.55, 19.68], [-7.55, 3.31, 19.68], [-10.67, 3.67, 20.36], [-12.8, 9.91, 20.36], [-7.35, 1.16, 20.43], [-9.41, 7.4, 20.43], [-11.7, 7.07, 20.91], [-11.77, 0.82, 20.91], [-10.05, 2.36, 21.13], [-6.72, 8.6, 21.1], [-11.03, 4.87, 21.36], [-12.45, 11.13, 21.37], [-9.17, 9.82, 21.93], [-7.54, 3.54, 21.87], [-10.18, 12.34, 22.32], [-13.39, 6.11, 22.15], [-8.41, 7.57, 22.29], [-8.3, 1.39, 22.38], [-12.7, 1.2, 22.96], [-10.73, 7.26, 22.86], [-9.42, 11.03, 22.95], [-7.23, 4.76, 22.86], [-10.84, 5.08, 23.66], [-12.38, 11.52, 23.67], [-8.04, 11.71, 23.52], [-8.62, 5.37, 23.48], [-13.02, 4.41, 24.17], [-10.3, 10.6, 24.27], [-10.55, 3.0, 24.96], [-12.85, 9.3, 23.86], [-8.58, 8.17, 24.43], [-8.13, 2.32, 24.4], [-12.62, 2.22, 24.92], [-10.86, 8.28, 24.75], [-7.25, 8.72, 25.18], [-9.11, 2.66, 25.67], [-10.35, 6.25, 25.33], [-12.88, 0.21, 25.62], [-8.2, 11.74, 25.82], [-8.23, 5.99, 25.63], [-12.89, 7.88, 26.01], [-8.94, 1.26, 26.55], [-7.88, 9.55, 26.42], [-8.54, 3.98, 26.46], [-6.08, 2.8, 37.72], [-8.32, 0.72, 37.99], [-8.31, 0.72, 34.8], [-6.08, 2.8, 34.72], [-6.04, 2.8, 31.6], [-8.33, 0.73, 31.75], [-8.48, 0.87, 28.73], [-6.05, 2.79, 28.41], [-6.08, 6.96, 37.72], [-8.32, 4.88, 37.99], [-8.31, 4.88, 34.8], [-6.08, 6.96, 34.72], [-6.1, 6.91, 31.66], [-8.32, 4.85, 31.74], [-8.41, 4.72, 28.72], [-6.09, 6.84, 28.52], [-6.08, 11.12, 37.72], [-8.32, 9.04, 37.99], [-8.31, 9.04, 34.8], [-6.08, 11.12, 34.72], [-6.11, 11.17, 31.68], [-8.29, 9.05, 31.72], [-8.21, 9.08, 28.58], [-6.08, 11.28, 28.59], [-1.61, 2.8, 37.72], [-3.85, 0.72, 37.99], [-3.84, 0.72, 34.8], [-1.61, 2.8, 34.72], [-1.62, 2.79, 31.7], [-3.84, 0.74, 31.71], [-3.79, 0.84, 28.52], [-1.35, 2.78, 28.67], [-1.61, 6.96, 37.72], [-3.85, 4.88, 37.99], [-3.84, 4.88, 34.8], [-1.61, 6.96, 34.72], [-1.62, 6.97, 31.71], [-3.82, 4.87, 31.61], [-3.75, 4.76, 28.27], [-1.7, 7.0, 28.62], [-1.61, 11.12, 37.72], [-3.85, 9.04, 37.99], [-3.84, 9.04, 34.8], [-1.61, 11.12, 34.72], [-1.61, 11.12, 31.74], [-3.88, 9.04, 31.78], [-4.01, 9.07, 28.9], [-1.74, 11.13, 28.74], [-10.55, 2.8, 37.72], [-12.79, 0.72, 37.99], [-12.78, 0.72, 34.8], [-10.55, 2.8, 34.72], [-10.57, 2.79, 31.73], [-12.77, 0.68, 31.78], [-12.74, 0.61, 28.81], [-10.77, 2.82, 28.72], [-10.55, 6.96, 37.72], [-12.79, 4.88, 37.99], [-12.78, 4.88, 34.8], [-10.55, 6.96, 34.72], [-10.52, 7.01, 31.64], [-12.78, 4.92, 31.82], [-12.72, 4.99, 28.94], [-10.46, 6.99, 28.48], [-10.55, 11.12, 37.72], [-12.79, 9.04, 37.99], [-12.78, 9.04, 34.8], [-10.55, 11.12, 34.72], [-10.55, 11.07, 31.61], [-12.79, 9.04, 31.59], [-12.96, 9.05, 28.01], [-10.55, 11.07, 28.37]], "largest_force_eV_per_A": 0.052}, "notes_on_the_results": {"warnings": ["ErSb has few states at its Fermi level, which its faces, strain or doping can therefore move, and it's calculated without spin–orbit coupling."]}, "run_times": ["structure search with the learned potential PET-MAD and D3 (328 atoms): 1,078 s on 16 vCPUs (AMD EPYC).", "r²SCAN+rVV10 potentials and edges of a bulk crystal in our DFT code (32 atoms): 22 s on 16 vCPUs (Intel Xeon).", "HSE06 band edges of a bulk crystal in our DFT code (32 atoms): 7 s on 60 vCPUs (AMD EPYC).", "r²SCAN+rVV10 relaxation of a slab in our DFT code, 5 runs (72 to 328 atoms): 111 to 2,644 s each on 16 vCPUs (Intel Xeon).", "r²SCAN+rVV10 single point of a slab in our DFT code, 2 runs (328 atoms): 325 to 478 s each on 60 vCPUs (AMD EPYC, Intel Xeon).", "r²SCAN+rVV10 single point of a slab in our DFT code, 3 runs (72 to 256 atoms): 85 to 524 s each on 16 vCPUs (Intel Xeon)."]}